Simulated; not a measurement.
{"material": "F-43m YNiBi(100) on I-43m Ca₄Al₆O₁₃(100)", "family": "junctions of semiconductors and insulators", "design": {"substrate": "Ca4Al6O13", "film": "YNiBi", "fit": 1}, "method": "One abrupt interface between two stoichiometric slabs in vacuum, at 0 K, with the film strained to the substrate. Indices are on the axes of each space group's standard setting. Each crystal was relaxed beforehand in r²SCAN+rVV10 in VASP. The learned potential PET-MAD ranked its faces and endings, and with D3 chose the arrangement, and but for magnetic metals and some other magnets set the film's thinning and inner displacements and each slab's far face, which DFT holds as they are. r²SCAN+rVV10 in our DFT code (PAW, 480 eV, dipole correction) relaxed up to 6 Å on each side of the interface, and the same atoms of each slab alone, for up to three pairs of endings. The values are those of the pair with the highest work of separation less the cost of its two cuts, which is the potential's less what the bare slabs gain in DFT. Band edges are those of the unstrained bulk crystals in HSE06, plus any spin–orbit shift from r²SCAN in VASP, lined up by the atoms' potentials in each slab's middle, and followed to the interface along any field there.", "check_against_measurements": {"summary": "The valence offsets were compared with published measurements on 103 pairs, whatever face was measured, and the conduction offsets on 40, many of them derived from measured gaps. They were 0.91 and 0.93 eV off (root mean square). Half of the valence offsets were within 0.38 eV, but 19 missed by over 1 eV, and the worst by 3.9 eV. Sorted afterwards, those with a face that is said to be made neutral by a partly filled plane, or with a warning of a field, did no better than predicting no change, and those with a gap of over 6 eV were about 1.2 eV off. The work and the dipole are unchecked. About a fifth of the library was added after this comparison: most of its magnets, ordered alloys and semimetals, every crystal of over 24 atoms, and those with Pr, Nd or a noble gas.", "properties": {"valence offset": {"bar": "missed, with a mean error in a change of 0.92 eV, against a bar of 0.35 and 1.76 for predicting no change", "least_change_taken_as_resolved": "0.95 eV"}, "conduction offset": {"bar": "missed, with a mean error in a change of 0.70 eV, against a bar of 0.35 and 1.42 for predicting no change", "least_change_taken_as_resolved": "0.95 eV"}}}, "known_limit": "Our DFT code often warns that a k-mesh, which is shifted off Γ, lacks the crystal's symmetry. For 107 bulk crystals with that warning, the HSE06 gaps were within 0.1 eV of VASP's. Its effect on the slabs is untested.", "warnings": ["Spin–orbit coupling may close or invert YNiBi's gap, which these edges don't allow for, so they may be out by a few tenths of an eV.", "Nothing tests how far the two crystals would react in time, or whether this interface could be grown. Other faces, endings or oxygen contents can give very different values."], "caution": "Some of these results are doubtful; see the notes after them.", "substrate": {"formula": "Ca4Al6O13", "space_group": "I-43m", "lattice_lengths_A": [8.784, 8.784, 8.784], "face": "(100)", "cells_in_the_ending": 1, "outer_planes_before_relaxing": "CaO, Al at 1.0 Å, CaO₃ at 1.9 Å, O₂ at 2.4 Å (the cut goes through a plane of Ca₂O₄, and leaves it partly filled, with CaO)", "on_the_relaxed_bare_face": "each element's outermost atom lies at a depth of 0.0 Å for O, 0.1 Å for Ca and 0.6 Å for Al", "hse06_gap_eV": 5.6, "r2scan_rvv10_gap_without_spin_orbit_coupling_eV": 4.43, "spin_orbit_coupling_included": false, "bare_ionisation_energy_eV": 6.27, "bare_electron_affinity_eV": 0.67}, "film": {"formula": "YNiBi", "space_group": "F-43m", "lattice_lengths_A": [6.427, 6.427, 6.427], "face": "(100)", "cells_in_the_ending": 2, "outer_planes_before_relaxing": "Ni, Y₂Bi₂ at 1.6 Å", "on_the_relaxed_bare_face": "each element's outermost atom lies at a depth of 0.0 Å for Ni, 1.2 Å for Bi and 1.3 Å for Y", "note": "The lattice lengths are the unstrained crystal's, and the bare levels the strained film's.", "hse06_gap_eV": 0.22, "r2scan_rvv10_gap_without_spin_orbit_coupling_eV": 0.3, "spin_orbit_coupling_included": true, "bare_ionisation_energy_eV": 3.55, "bare_electron_affinity_eV": 3.33}, "fit": "4 cells of YNiBi(100) on 1 of Ca₄Al₆O₁₃(100), with [01-1] along [001], in 77.2 Å² and 199 atoms; the film is strained by −3.4% and −3.4% in the plane and +1.9% along its normal", "values": {"valence_offset_eV": 4.88, "conduction_offset_eV": -0.5, "work_of_separation_J_per_m2": 1.21, "shortest_distance_across_A": 1.92, "interface_dipole_eV": 2.16, "alignment": "straddling (type I), with the lower conduction edge in YNiBi and the higher valence edge in YNiBi"}, "standard_errors": {}, "definitions": {"valence_offset_eV": "The film's valence edge less the substrate's.", "conduction_offset_eV": "The film's conduction edge less the substrate's.", "work_of_separation_J_per_m2": "The energy to part the interface into two relaxed slabs, with the film still strained.", "shortest_distance_across_A": "The shortest distance between an atom of the substrate and one of the film.", "interface_dipole_eV": "How far joining raises the film's levels against the substrate's, from where a common vacuum level puts them."}, "search": ["the learned potential PET-MAD, with D3's dispersion, relaxed 32 placings, and has a work of separation of 1.29 J/m² for this one", "Ca₄Al₆O₁₃ ends, before relaxing and in one cell of its face, in CaO, Al at 1.0 Å, CaO₃ at 1.9 Å, O₂ at 2.4 Å (the cut goes through a plane of Ca₂O₄, and leaves it partly filled, with CaO)", "YNiBi(100) is made neutral by a partly filled outer plane, and ends, before relaxing and in 2 cells of its face, in Ni, Y₂Bi₂ at 1.6 Å"], "other_endings": [], "bonding": "shortest distance across 1.92 Å (Ni–O, the film's atom first); contacts within 1.17 times their covalent radii and 0.7 Å of both atoms' shortest: Ni–O 1.3 per nm² at 1.92 Å, Y–O 3.9 per nm² at 2.18–2.42 Å, Ni–Ca 2.6 per nm² at 2.64–3.14 Å, Bi–Al 1.3 per nm² at 2.84 Å, Bi–Ca 1.3 per nm² at 3.41 Å", "structure": {"cell_A": [[8.784, 0.0, 0.0], [0.0, 8.784, 0.0], [0.0, 0.0, 60.48]], "symbols": "O Ca Al Ca O O O O O Al Al Al Al O O O O O O O Ca Ca Al Al Ca Ca O O O O O O Al Al Al Al O O O O O O O Ca Ca Al Al Ca Ca O O O O O O Al Al Al Al O O O O O O O Ca Ca Al Al Ca Ca O O O O O O Al Al Al Al O O O O O O O Ca Ca Al Al Ca Ca O O O O O O Al Al Al Al O O O O O O Ca Al Ca O Ni Y Bi Y Bi Ni Ni Y Bi Y Bi Ni Ni Y Bi Y Bi Ni Ni Y Bi Y Bi Ni Ni Y Bi Y Bi Ni Ni Y Bi Y Bi Ni Ni Y Bi Y Bi Ni Ni Y Bi Y Bi Ni Ni Y Bi Y Bi Ni Ni Y Bi Y Bi Ni Ni Y Bi Y Bi Ni Ni Y Bi Y Bi Ni Ni Y Bi Y Bi Ni Ni Y Bi Y Bi Ni", "substrate_atoms": 115, "positions_from_the_learned_potential_A": [[0.8, 2.04, 7.7], [3.03, 1.89, 7.78], [0.29, 3.56, 8.27], [7.35, 1.17, 8.9], [4.99, 1.2, 8.8], [7.48, 3.46, 8.86], [1.29, 4.85, 8.7], [3.2, 3.09, 9.53], [5.71, 5.69, 9.36], [6.62, 4.37, 10.08], [4.61, 6.43, 10.37], [2.23, 4.42, 10.11], [4.48, 2.11, 10.22], [8.44, 0.33, 10.55], [3.15, 5.72, 10.88], [5.65, 3.17, 10.96], [3.62, 1.18, 11.44], [5.22, 7.58, 11.46], [1.28, 3.7, 11.4], [7.58, 5.14, 11.34], [7.53, 7.42, 11.57], [1.32, 1.42, 11.55], [0.0, 4.4, 12.36], [4.39, 8.78, 12.45], [2.99, 5.71, 13.23], [5.78, 3.04, 13.22], [0.77, 5.64, 13.34], [8.02, 3.18, 13.36], [3.18, 7.94, 13.41], [5.58, 0.81, 13.42], [7.55, 7.55, 13.81], [1.23, 1.23, 13.81], [2.2, 8.78, 14.6], [0.0, 2.2, 14.6], [6.59, 0.0, 14.6], [0.0, 6.59, 14.6], [4.39, 4.39, 14.6], [7.55, 1.23, 15.38], [1.23, 7.55, 15.38], [8.0, 5.62, 15.83], [0.79, 3.16, 15.83], [5.62, 8.0, 15.83], [3.16, 0.79, 15.83], [3.04, 3.04, 15.95], [5.74, 5.74, 15.95], [4.39, 0.0, 16.79], [0.0, 4.39, 16.79], [7.43, 1.35, 17.64], [1.35, 7.43, 17.64], [5.18, 1.23, 17.76], [3.6, 7.55, 17.76], [7.55, 3.6, 17.76], [1.23, 5.18, 17.76], [3.16, 3.16, 18.2], [5.62, 5.62, 18.2], [6.59, 4.39, 18.99], [4.39, 6.59, 18.99], [2.2, 4.39, 18.99], [4.39, 2.2, 18.99], [0.0, 0.0, 18.99], [3.16, 5.62, 19.78], [5.62, 3.16, 19.78], [3.6, 1.23, 20.22], [5.18, 7.55, 20.22], [1.23, 3.6, 20.22], [7.55, 5.18, 20.22], [7.43, 7.43, 20.34], [1.35, 1.35, 20.34], [0.0, 4.39, 21.19], [4.39, 0.0, 21.19], [3.04, 5.74, 22.03], [5.74, 3.04, 22.03], [0.79, 5.62, 22.15], [8.0, 3.16, 22.15], [3.16, 8.0, 22.15], [5.62, 0.79, 22.15], [7.55, 7.55, 22.59], [1.23, 1.23, 22.59], [2.2, 8.78, 23.38], [0.0, 2.2, 23.38], [6.59, 0.0, 23.38], [0.0, 6.59, 23.38], [4.39, 4.39, 23.38], [7.55, 1.23, 24.17], [1.23, 7.55, 24.17], [8.04, 5.75, 24.69], [0.71, 3.11, 24.7], [5.58, 7.92, 24.62], [3.17, 0.73, 24.69], [3.02, 3.0, 24.61], [5.79, 5.66, 24.96], [4.36, 8.64, 25.68], [0.03, 4.46, 25.57], [7.46, 1.71, 26.27], [1.07, 7.38, 26.34], [5.24, 0.89, 26.81], [3.46, 7.51, 26.77], [7.42, 3.95, 26.47], [1.37, 5.14, 26.45], [3.49, 3.21, 26.81], [5.64, 5.78, 27.43], [6.63, 4.42, 27.99], [4.14, 6.43, 27.95], [2.24, 4.17, 27.6], [4.47, 2.16, 27.82], [8.57, 0.12, 27.42], [3.06, 5.29, 28.7], [5.98, 2.84, 28.37], [3.62, 1.46, 29.2], [1.13, 3.08, 28.35], [7.8, 4.82, 29.28], [1.37, 0.87, 28.81], [8.78, 3.41, 29.6], [6.69, 0.45, 28.77], [8.22, 1.76, 29.9], [5.85, 1.62, 52.78], [8.06, 1.61, 51.43], [5.85, 3.86, 51.56], [3.64, 1.62, 51.43], [1.46, 3.76, 51.56], [3.66, 8.2, 49.85], [3.66, 3.81, 49.85], [5.85, 8.2, 48.24], [3.65, 1.61, 48.2], [5.85, 3.81, 48.24], [3.65, 6.0, 48.2], [5.85, 1.61, 46.6], [1.46, 1.61, 46.6], [8.05, 1.61, 44.96], [5.85, 3.8, 44.96], [3.65, 1.61, 44.96], [1.46, 3.8, 44.96], [3.65, 8.2, 43.32], [3.65, 3.8, 43.32], [5.85, 8.2, 41.68], [3.65, 1.61, 41.68], [5.85, 3.8, 41.68], [3.65, 6.0, 41.68], [5.85, 1.61, 40.04], [1.46, 1.61, 40.04], [8.05, 1.61, 38.4], [5.85, 3.8, 38.4], [3.65, 1.61, 38.4], [1.46, 3.8, 38.4], [3.65, 8.2, 36.77], [3.65, 3.8, 36.77], [5.85, 8.2, 35.14], [3.66, 1.61, 35.12], [5.84, 3.81, 35.14], [3.66, 6.01, 35.14], [5.76, 1.59, 33.49], [1.58, 1.63, 33.46], [3.71, 6.11, 31.89], [5.79, 3.81, 31.95], [3.74, 1.6, 31.37], [1.59, 3.83, 31.9], [3.88, 4.32, 30.2], [1.46, 6.01, 52.78], [3.66, 6.01, 51.43], [1.46, 8.25, 51.56], [8.03, 6.01, 51.43], [5.85, 8.15, 51.56], [8.05, 3.81, 49.85], [8.05, 8.2, 49.85], [1.46, 3.81, 48.24], [8.05, 6.0, 48.2], [1.46, 8.2, 48.24], [8.04, 1.61, 48.2], [1.46, 6.0, 46.6], [5.85, 6.0, 46.6], [3.65, 6.0, 44.96], [1.46, 8.2, 44.96], [8.05, 6.0, 44.96], [5.85, 8.2, 44.96], [8.05, 3.8, 43.32], [8.05, 8.2, 43.32], [1.46, 3.8, 41.68], [8.05, 6.0, 41.68], [1.46, 8.2, 41.68], [8.05, 1.61, 41.68], [1.46, 6.0, 40.04], [5.85, 6.0, 40.04], [3.65, 6.0, 38.4], [1.46, 8.2, 38.4], [8.05, 6.0, 38.4], [5.85, 8.2, 38.4], [8.05, 3.8, 36.77], [8.05, 8.2, 36.77], [1.46, 3.81, 35.14], [8.05, 6.0, 35.08], [1.46, 8.21, 35.13], [8.04, 1.61, 35.19], [1.43, 6.0, 33.47], [5.9, 6.0, 33.48], [8.06, 1.7, 32.07], [1.56, 8.22, 31.93], [8.0, 5.84, 31.45], [5.89, 8.2, 31.87], [8.17, 8.23, 30.75]], "relaxed_positions_A": [[0.8, 2.04, 7.7], [3.03, 1.89, 7.78], [0.29, 3.56, 8.27], [7.35, 1.17, 8.9], [4.99, 1.2, 8.8], [7.48, 3.46, 8.86], [1.29, 4.85, 8.7], [3.2, 3.09, 9.53], [5.71, 5.69, 9.36], [6.62, 4.37, 10.08], [4.61, 6.43, 10.37], [2.23, 4.42, 10.11], [4.48, 2.11, 10.22], [8.44, 0.33, 10.55], [3.15, 5.72, 10.88], [5.65, 3.17, 10.96], [3.62, 1.18, 11.44], [5.22, 7.58, 11.46], [1.28, 3.7, 11.4], [7.58, 5.14, 11.34], [7.53, 7.42, 11.57], [1.32, 1.42, 11.55], [0.0, 4.4, 12.36], [4.39, 8.78, 12.45], [2.99, 5.71, 13.23], [5.78, 3.04, 13.22], [0.77, 5.64, 13.34], [8.02, 3.18, 13.36], [3.18, 7.94, 13.41], [5.58, 0.81, 13.42], [7.55, 7.55, 13.81], [1.23, 1.23, 13.81], [2.2, 8.78, 14.6], [0.0, 2.2, 14.6], [6.59, 0.0, 14.6], [0.0, 6.59, 14.6], [4.39, 4.39, 14.6], [7.55, 1.23, 15.38], [1.23, 7.55, 15.38], [8.0, 5.62, 15.83], [0.79, 3.16, 15.83], [5.62, 8.0, 15.83], [3.16, 0.79, 15.83], [3.04, 3.04, 15.95], [5.74, 5.74, 15.95], [4.39, 0.0, 16.79], [0.0, 4.39, 16.79], [7.43, 1.35, 17.64], [1.35, 7.43, 17.64], [5.18, 1.23, 17.76], [3.6, 7.55, 17.76], [7.55, 3.6, 17.76], [1.23, 5.18, 17.76], [3.16, 3.16, 18.2], [5.62, 5.62, 18.2], [6.59, 4.39, 18.99], [4.39, 6.59, 18.99], [2.2, 4.39, 18.99], [4.39, 2.2, 18.99], [0.0, 0.0, 18.99], [3.16, 5.62, 19.78], [5.62, 3.16, 19.78], [3.6, 1.23, 20.22], [5.18, 7.55, 20.22], [1.23, 3.6, 20.22], [7.55, 5.18, 20.22], [7.43, 7.43, 20.34], [1.35, 1.35, 20.34], [0.0, 4.39, 21.19], [4.39, 0.0, 21.19], [3.04, 5.74, 22.03], [5.74, 3.04, 22.03], [0.79, 5.62, 22.15], [8.0, 3.16, 22.15], [3.16, 8.0, 22.15], [5.62, 0.79, 22.15], [7.55, 7.55, 22.59], [1.23, 1.23, 22.59], [2.2, 8.78, 23.38], [0.0, 2.2, 23.38], [6.59, 0.0, 23.38], [0.0, 6.59, 23.38], [4.39, 4.39, 23.38], [7.55, 1.23, 24.17], [1.23, 7.55, 24.17], [8.01, 5.69, 24.61], [0.71, 3.1, 24.69], [5.57, 7.92, 24.61], [3.18, 0.71, 24.69], [3.02, 3.0, 24.64], [5.79, 5.65, 24.97], [4.39, 8.65, 25.7], [0.03, 4.47, 25.55], [7.52, 1.73, 26.29], [1.16, 7.4, 26.37], [5.27, 0.93, 26.79], [3.51, 7.54, 26.83], [7.44, 3.97, 26.48], [1.42, 5.16, 26.35], [3.48, 3.21, 26.81], [5.63, 5.76, 27.34], [6.64, 4.45, 27.99], [4.19, 6.41, 28.01], [2.22, 4.19, 27.57], [4.49, 2.18, 27.82], [8.62, 0.13, 27.42], [2.98, 5.34, 28.65], [6.0, 2.86, 28.37], [3.63, 1.48, 29.19], [1.08, 3.11, 28.28], [7.8, 4.88, 29.27], [1.37, 0.93, 28.83], [8.76, 3.45, 29.58], [6.72, 0.47, 28.78], [8.23, 1.78, 29.85], [5.84, 1.63, 52.76], [8.05, 1.63, 51.41], [5.84, 3.88, 51.54], [3.63, 1.63, 51.41], [1.45, 3.78, 51.54], [3.65, 8.22, 49.83], [3.65, 3.82, 49.83], [5.84, 8.21, 48.23], [3.65, 1.63, 48.18], [5.84, 3.82, 48.23], [3.64, 6.02, 48.18], [5.84, 1.62, 46.58], [1.45, 1.62, 46.58], [8.04, 1.62, 44.94], [5.84, 3.82, 44.94], [3.65, 1.62, 44.94], [1.45, 3.82, 44.94], [3.65, 8.21, 43.3], [3.65, 3.82, 43.3], [5.84, 8.21, 41.66], [3.65, 1.62, 41.66], [5.84, 3.82, 41.66], [3.65, 6.02, 41.66], [5.84, 1.62, 40.03], [1.45, 1.62, 40.03], [8.04, 1.62, 38.39], [5.84, 3.82, 38.39], [3.65, 1.62, 38.39], [1.45, 3.82, 38.39], [3.65, 8.21, 36.75], [3.65, 3.82, 36.75], [5.85, 8.21, 35.14], [3.65, 1.61, 35.08], [5.83, 3.82, 35.13], [3.65, 6.03, 35.12], [5.78, 1.62, 33.49], [1.52, 1.65, 33.48], [3.7, 6.13, 31.88], [5.79, 3.83, 31.88], [3.74, 1.6, 31.36], [1.62, 3.84, 31.87], [3.94, 4.49, 30.07], [1.45, 6.02, 52.76], [3.66, 6.02, 51.41], [1.45, 8.27, 51.54], [8.02, 6.02, 51.41], [5.84, 8.17, 51.54], [8.04, 3.82, 49.83], [8.04, 8.22, 49.83], [1.45, 3.82, 48.23], [8.04, 6.02, 48.18], [1.45, 8.21, 48.23], [8.04, 1.63, 48.18], [1.45, 6.02, 46.58], [5.84, 6.02, 46.58], [3.65, 6.02, 44.94], [1.45, 8.21, 44.94], [8.04, 6.02, 44.94], [5.84, 8.21, 44.94], [8.04, 3.82, 43.3], [8.04, 8.21, 43.3], [1.45, 3.82, 41.66], [8.04, 6.02, 41.66], [1.45, 8.21, 41.66], [8.04, 1.62, 41.66], [1.45, 6.02, 40.03], [5.84, 6.02, 40.03], [3.65, 6.02, 38.39], [1.45, 8.21, 38.39], [8.04, 6.02, 38.39], [5.84, 8.21, 38.39], [8.04, 3.82, 36.75], [8.04, 8.21, 36.75], [1.46, 3.82, 35.12], [8.05, 6.01, 35.05], [1.45, 8.21, 35.12], [8.04, 1.63, 35.17], [1.44, 6.0, 33.46], [5.88, 6.02, 33.47], [8.04, 1.73, 32.04], [1.58, 8.22, 31.89], [8.02, 5.85, 31.48], [5.88, 8.2, 31.86], [8.16, 8.25, 30.75]], "largest_force_eV_per_A": 0.039}, "notes_on_the_results": {"warnings": ["Ca₄Al₆O₁₃'s bare levels, and so the dipole, are those of its partly filled plane, and may be far from a real surface's. So may the line-up, where the crystals hardly bond.", "In the slab of YNiBi, the elements' potentials have shifted from the bulk's by amounts that differ by 0.34 eV, and their mean places its edges.", "YNiBi's bare levels, and so the dipole, are those of its partly filled plane, and may be far from a real surface's. So may the line-up, where the crystals hardly bond.", "The joined cell has rearranged, moving an atom of Ca in Ca₄Al₆O₁₃ by 3.4 Å, and another search could end elsewhere.", "Alone, the slab of Ca₄Al₆O₁₃ has rearranged, moving an atom of Ca by 1.4 Å. Its bare levels are that slab's, and the work is measured against it."]}, "run_times": ["structure search with the learned potential PET-MAD and D3 (199 atoms): 946 s on 16 vCPUs (AMD EPYC).", "r²SCAN+rVV10 potentials and edges of a bulk crystal in our DFT code, 2 runs (3 to 23 atoms): 10 to 21 s each on 16 vCPUs (AMD EPYC, Intel Xeon).", "HSE06 band edges of a bulk crystal in our DFT code, 2 runs (3 to 23 atoms): 12 to 90 s each on 16 vCPUs (AMD EPYC).", "r²SCAN+rVV10 relaxation of a slab in our DFT code, 3 runs (84 to 199 atoms): 118 to 857 s each on 16 vCPUs (Intel Xeon).", "r²SCAN+rVV10 single point of a slab in our DFT code (199 atoms): 306 s on 60 vCPUs (Intel Xeon).", "r²SCAN+rVV10 single point of a slab in our DFT code, 2 runs (84 to 115 atoms): 99 to 154 s each on 16 vCPUs (AMD EPYC)."]}